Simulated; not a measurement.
{"formula": "Sc2Ir3Ga", "space_group": "P-3m1", "property": "orbital make-up of the electronic states", "method": {"name": "r²SCAN, with Löwdin's projections of the states", "program": "our DFT code", "known_error": "In our tests on 61 crystals, our DFT code and VASP agreed within 0.05 eV on a centre and 1 point on a share nine times in ten, but another choice of orbitals often changes a share by 10 to 60% of itself, and typically moves a centre by 0.1 eV, or by 0.3 for an early metal's d and 0.7 for a metal's p."}, "notes": ["Our DFT code projects the states on free atoms' orbitals, made orthogonal by Löwdin's method, and our own script averages over energy, so counts and shares are approximate.", "A shell's centre is the mean energy of the middle 80% of its filled states, over all its element's atoms, and its marks are the means around their 10% and 90% points. Its count includes its share of the bonds, so a formally empty shell has one too.", "Energies are from the Fermi level, and states are counted down to −12 eV, or −17 for Sc 3d, Ga 4s and Ga 4p. A shell may have gaps between its marks, so its centre is a mean and needn't be a level. Weight in a distant band can pull a mark far out, and the centre too.", "Densities of states are of both spins, and are converged to about 5%, except beside narrow peaks and in dips. Those at the Fermi level are averaged over about 0.1 eV, so beside a steep edge they take in its tail.", "The rest of the states lies in shells that aren't named, such as most elements' outer s, or in no orbital, as between the atoms. Most metals' empty p shells aren't projected on, so their neighbours' counts and shares take in part of that weight.", "The d shell of Sc is wide enough to take in part of the neighbours' states, so its weight in the filled states and at the Fermi level can be too high.", "These states are calculated without spin–orbit coupling, which would split Ir 5d."], "caution": "The crystal's structure or ground state is in some doubt; see the notes after the results.", "values": {"filled_shells": {"Sc 3d": {"electrons_per_atom": 1.9, "centre_eV": -3.21, "lower_mark_eV": -5.6, "upper_mark_eV": -1.0}, "Ir 5d": {"electrons_per_atom": 8.1, "centre_eV": -3.22, "lower_mark_eV": -5.0, "upper_mark_eV": -1.8}, "Ga 4s": {"electrons_per_atom": 1.2, "centre_eV": -7.81, "lower_mark_eV": -9.4, "upper_mark_eV": -2.3}, "Ga 4p": {"electrons_per_atom": 2.4, "centre_eV": -4.32, "lower_mark_eV": -6.5, "upper_mark_eV": -1.2}}, "states_at_the_fermi_level_per_eV_per_atom": 0.04, "mean_states_per_eV_per_atom_in_ranges_from_the_fermi_level": {"−1.5 to 0 eV": 0.3, "−0.3 to 0 eV": 0.049, "0 to 0.3 eV": 0.072, "0 to 1.5 eV": 0.51}, "shares_at_the_fermi_level_percent": {"Ir 5d": 52, "Sc 3d": 33, "Ga 4p": 5, "the rest": 9}, "states_at_the_fermi_level_per_eV_per_atom_of_its_element": {"Sc 3d": 0.04, "Ir 5d": 0.042, "Ga 4s": 0.001, "Ga 4p": 0.012}}, "structure": {"cell": {"a": 4.443, "c": 10.894}, "sites": [["Sc", "1a", 0, 0, 0], ["Sc", "1b", 0, 0, 0.5], ["Sc", "2d", "1/3", "2/3", 0.1742], ["Ir", "2c", 0, 0, 0.2536], ["Ir", "2d", "1/3", "2/3", 0.419], ["Ir", "2d", "1/3", "2/3", 0.9138], ["Ga", "2d", "1/3", "2/3", 0.6643]], "relaxed_in": "r²SCAN", "starting_structure": "a guess, made by putting other elements into another crystal's structure, and relaxing or resizing it with learned potentials"}, "ground_state": {"method": "r²SCAN", "program": "our DFT code", "energy_above_hull_meV_per_atom": 12, "magnetic_order": "none"}, "notes_on_the_results": {"notes": ["Within 1.5 eV of the Fermi level the density of states, per eV and atom and averaged over about 0.1 eV, is highest (0.97) at +0.55 eV. It stays above half of that from +0.38 to +0.83 eV. Within 1.5 eV of the Fermi level it is lowest (0.025) at −0.05 eV.", "The remaining notes are on the crystal's structure and ground state.", "The ground state's bands, in r²SCAN, touch or overlap only slightly, and that functional can close a real gap."]}, "run_times": {"this_property": ["Our DFT code, r²SCAN single point with density of states (12 atoms, 324 k-points, 1,734-point k-mesh for the density of states): 19 s on 16 vCPUs (AMD EPYC)."]}}